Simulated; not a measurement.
{"formula": "Ba7Pd(BO3)6", "space_group": "R-3", "property": "Bader charges", "method": {"name": "r²SCAN, with Bader's analysis of the density", "program": "our DFT code", "known_error": "In our tests on over 100 crystals, our DFT code's and VASP's mean charges of an element differed by 0.01 e in the median, and by about 0.3 e at most, in perchlorates, where our DFT code's match a calculation with all the electrons."}, "notes": ["Sites are numbered by element in the order of the structure's list, and are given only where an element's atoms differ by 0.05 e or more.", "A Bader charge is not an oxidation state: in a salt it's usually smaller, and in an alloy it also counts how the atoms share the space.", "Our own script averages the atoms' charges, and gives any maximum of the density on a bond between two like atoms of a non-metal or metalloid to those atoms.", "The remaining notes are on the crystal's structure and ground state.", "In our tests on compounds of Rh, Ir, Pd, Pt or Au with oxygen or a halogen, the gap in r²SCAN was typically 30 to 50% narrower than HSE06's, which may itself be too wide."], "structure": {"cell": {"a": 13.068, "c": 9.537}, "sites": [["Ba", "3a", 0, 0, 0], ["Ba", "18f", 0.0365, 0.4678, 0.2994], ["Pd", "3b", 0, 0, 0.5], ["B", "18f", 0.057, 0.1881, 0.2545], ["O", "18f", 0.0096, 0.254, 0.2056], ["O", "18f", 0.0278, 0.1485, 0.3949], ["O", "18f", 0.0345, 0.866, 0.179]], "relaxed_in": "r²SCAN", "starting_structure": "a guess, made by putting other elements into another crystal's structure, and relaxing or resizing it with learned potentials"}, "values": {"mean_charges_e": {"Ba": 1.63, "Pd": 1.49, "B": 2.39, "O": -1.51}, "charges_of_unlike_sites_e": {"O1": -1.58, "O2": -1.36, "O3": -1.6}, "mean_basin_volumes_Å3": {"Ba": 24.0, "Pd": 11.8, "B": 1.7, "O": 15.6}}, "ground_state": {"method": "r²SCAN", "program": "our DFT code", "energy_above_hull_meV_per_atom": 0, "magnetic_order": "none"}, "run_times": {"this_property": ["Our DFT code, r²SCAN single point with Bader charges (32 atoms, 100 k-points): 20 s on 16 vCPUs (AMD EPYC)."]}}